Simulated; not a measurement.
{"series": "Thermal ALD on NiAl(110) with AlCl3 and then H2", "what_changes": "the metal's precursor", "about": "These values are gathered from the members' own records, and the series may have further members that aren't given here. A pair of members is compared in the methods that have both. The methods disagree on it if two put it in opposite orders, each by more than any stated margin, and it's otherwise too close to tell if one is within that margin. Signs are counted likewise. A percentage is null where the mean size is within the margin. Agreement between methods doesn't show that they're right.", "quantities": [{"quantity": "the lowest temperature at which the film grows, limited or not, in K", "methods_and_checks": ["Our own mean-field simulations of thermal ALD on one face of the film, every 25 °C from 50 to 650 °C, with rate constants from plane-wave DFT: rev-vdW-DF2's structures and vibrations, and each functional's single points. Doses are 10 Pa of the precursor for 2 s and 100 Pa of each co-reactant for 10 s. optB88-vdW is close kin to rev-vdW-DF2, and RPBE has no dispersion, which can give a molecule a false barrier to landing. The model has only the film's own surface and buries free carbon only where a quantity says so, so it can miss the decomposition that ends a real window. It assumes that by-products never return, so that an uphill cycle can run, that a dose of Si or B limits itself, and that just one layer of a compound film can react in a cycle, and mixes freely. It also assumes that H and a co-reactant's own species don't crowd the precursor's, though in DFT's layers they do. Many windows rest on that, so a note gives rev-vdW-DF2's value with shared crowding where it differs. Each cycle has its own list of steps, whose choice can change a carbon-bearing precursor's growth hundreds of times, and decide whether there is any. A full layer can jam, since a step's products need their whole size in it, which can give a false lack of growth. Growth can be very sensitive to those sizes: making one residue 7% smaller cut one cycle's a hundredfold, and giving fragments that differ only in H their own sizes, in place of one, moved some onsets by over 200 K, in several functionals alike. Growth counts as the film's where it's near its composition, the precursor doesn't go on depositing with its residues, and no one foreign solid stays favoured, with over one atom a nm² of its foreign elements on the face, through all the doses (in unlimited growth, the precursor's) of the last cycle, or of most of the last ones where they swing. One usually is after some dose, so a real film may be impure. Growth doesn't count as self-limited where a longer dose of the precursor, or of a co-reactant with Al or Zn, was found to raise the deposit steeply, to several layers. All four functionals put every checked deposition from a halide, a carbonyl or RuO4 too far uphill, by about half of its enthalpy's mean size, so a lack of growth, or etching, may be false even where they agree. This model missed our pass mark against published processes (70% of each outcome right, and temperatures within 50 K, better than guessing their median and 75% in order). So did an earlier version, whose cases guided its changes. It ran at its own doses, on flat faces, and is fitted to no case, but wasn't built blind to any. Growth counted, self-limited or not, at any temperature that the paper tried, unless one foreign solid stayed favoured. The figures are rev-vdW-DF2's. Its new cases are too few for a pass. Of 6 processes that grew the metal, it grew it in 3, but all of those are just old cases with one more dose. In 6 that grew an oxide or a nitride, it grew no metal, but nothing else either. For 7 precursors, its temperatures of decomposition were a mean 219 K from the published ones (42% of the absolute temperature; +162 K with its sign), or 120 K (23%; +40 K) if their carbon can become graphite, against 85 K for guessing their median. Many of the published ones are only upper bounds, and one is disputed. On the old cases, which are no test of the changes, it grew the metal in 19 of the 24 that did (RPBE in 4, and rev-vdW-DF2 in 2 if every adsorbate crowds every other), and wrongly in 3 of the 11 that didn't. It was off by 78 K (16%; +58 K) in 18 lowest reported temperatures of growth, against 47 K for guessing, and by 267 K (50%; +255 K) in 8 of decomposition, or 126 K (24%; +37 K) with graphite, against 86 K. Temperatures outside 50 to 650 °C count as those ends, and without graphite 9 of the 15 precursors didn't decompose below 650 °C. Most of the processes that grew the metal burn the ligands of Ru, Rh or Ir, and none confirms the model's growth from a chloride, or of a silicide or an aluminide. The model also missed our pass mark on published processes for Co, Cu, Ni, Pt, W and four nitrides, with no silicide or aluminide among them. They were listed beforehand, but the model was then changed after runs on closely related cycles, and a few weren't calculated. In rev-vdW-DF2 it grew the metal in 13 of 15 that did (7 if every adsorbate crowds every other, and 4 in RPBE), though two of those were only a Cu precursor's own decomposition. The count stayed at 13 until more of nitrogen's steps were added, which made it 14, but that came after these results had been seen, so the gain is no test. It grew the metal in just 2 of 12 more that had been set aside as poorer tests. It grew a conducting nitride in 2 of 10 that did, and only from 450 °C. Of 28 that gave an oxide, another nitride or nothing, it wrongly grew the conductor in 11 (4 with that crowding), and nothing in 14. With O₂ or O₃ as the only co-reactant, all 12 processes of Co, Cu, Ni and W really gave oxides, but it gave the metal in 7. It was off by a mean 122 K (23% of the absolute temperature; +89 K with its sign) in 11 lowest reported temperatures of growth, most of all on the nitrides, against 79 K for guessing their median. In 11 temperatures of decomposition, many only bounds and none on Cu or Ni, it was off by 264 K (51%; +264 K), or 135 K (26%; +84 K) with graphite, against 66 K. Those figures count as 650 °C the 2 that didn't grow below that, and the 7 that didn't decompose (1 with graphite)."], "members": [{"member": "Ni(CH2CHCH2)2", "note": "None up to 923 K in rev-vdW-DF2, r²SCAN+rVV10, optB88-vdW and RPBE. Any metal from the precursor by itself grows at this compound face's rates, though it would soon cover the face, so such growth may be false. The precursor's carbon has no sink in the model's main runs, so any that stays shuts the face, and limits the growth by assumption. A lack of deposition by the precursor alone, or a window's upper end, is therefore no sign that it's stable. In the other limit, if its carbon can also become graphite with no barrier, which may be too easy, the precursor alone first goes on depositing at 150 °C in rev-vdW-DF2. Only bare C atoms and chains become graphite, so any other fragments can jam the face, and delay that by over 100 K."}, {"member": "Ni(CH2CHCH2)Cp", "note": "None up to 923 K in rev-vdW-DF2, optB88-vdW and RPBE. The precursor's carbon has no sink in the model's main runs, so any that stays shuts the face, and limits the growth by assumption. A lack of deposition by the precursor alone, or a window's upper end, is therefore no sign that it's stable. In the other limit, if its carbon can also become graphite with no barrier, which may be too easy, the precursor alone first goes on depositing at 400 °C in rev-vdW-DF2. Only bare C atoms and chains become graphite, so any other fragments can jam the face, and delay that by over 100 K.", "r²SCAN+rVV10": 548.0}, {"member": "Ni(CO)4", "note": "None up to 923 K in rev-vdW-DF2, r²SCAN+rVV10, optB88-vdW and RPBE. Any metal from the precursor by itself grows at this compound face's rates, though it would soon cover the face, so such growth may be false. The precursor's carbon has no sink in the model's main runs, so any that stays shuts the face, and limits the growth by assumption. A lack of deposition by the precursor alone, or a window's upper end, is therefore no sign that it's stable. In the other limit, if its carbon can also become graphite with no barrier, which may be too easy, the precursor alone first goes on depositing at 50 °C in rev-vdW-DF2. Only bare C atoms and chains become graphite, so any other fragments can jam the face, and delay that by over 100 K."}, {"member": "Ni(EtCp)2", "note": "None up to 923 K in rev-vdW-DF2, optB88-vdW and RPBE. Any metal from the precursor by itself grows at this compound face's rates, though it would soon cover the face, so such growth may be false. The precursor's carbon has no sink in the model's main runs, so any that stays shuts the face, and limits the growth by assumption. A lack of deposition by the precursor alone, or a window's upper end, is therefore no sign that it's stable. In the other limit, if its carbon can also become graphite with no barrier, which may be too easy, the precursor alone first goes on depositing at 225 °C in rev-vdW-DF2. Only bare C atoms and chains become graphite, so any other fragments can jam the face, and delay that by over 100 K. Growth counts as self-limited at 375 °C in rev-vdW-DF2, though it's unlimited at a lower temperature. Only thresholds tell the two apart, so it may still rise in step with the dose.", "r²SCAN+rVV10": 548.0}, {"member": "Ni(Me-amd)2", "note": "None up to 923 K in rev-vdW-DF2, r²SCAN+rVV10, optB88-vdW and RPBE. Any metal from the precursor by itself grows at this compound face's rates, though it would soon cover the face, so such growth may be false. As the precursor lands, a ligand already lets go of much of its hold on the metal, so its binding includes that, and its first barriers aren't those of the whole molecule. Whether a search finds such a form is partly chance, and can make similar precursors' binding differ by over 2 eV. The precursor's carbon has no sink in the model's main runs, so any that stays shuts the face, and limits the growth by assumption. A lack of deposition by the precursor alone, or a window's upper end, is therefore no sign that it's stable. In the other limit, if its carbon can also become graphite with no barrier, which may be too easy, the precursor alone first goes on depositing at 75 °C in rev-vdW-DF2. Only bare C atoms and chains become graphite, so any other fragments can jam the face, and delay that by over 100 K."}, {"member": "Ni(PF3)4", "note": "None up to 923 K in rev-vdW-DF2, r²SCAN+rVV10, optB88-vdW and RPBE. In rev-vdW-DF2 at 400 °C a dose converts or removes nearly all of the main solid in the one layer within reach, so with a deeper reach it might go on."}, {"member": "Ni(acac)2", "note": "None up to 923 K in rev-vdW-DF2, r²SCAN+rVV10, optB88-vdW and RPBE. The precursor's carbon has no sink in the model's main runs, so any that stays shuts the face, and limits the growth by assumption. A lack of deposition by the precursor alone, or a window's upper end, is therefore no sign that it's stable. In the other limit, if its carbon can also become graphite with no barrier, which may be too easy, the precursor alone still stops up to 650 °C in rev-vdW-DF2. Other residues, or fragments that don't reach bare C, can still shut the face, so that is no sign of stability either. Near or below the simulated amounts of O*, DFT's layers rebuild the face or react, so their saturation is unsure, and a real face may go on reacting."}, {"member": "Ni(dmap)2", "note": "None up to 923 K in rev-vdW-DF2, r²SCAN+rVV10, optB88-vdW and RPBE. The cycles already deposit from 573 K in r²SCAN+rVV10 (solid Al2O3), and only the favouring of that solid keeps this from counting. How much of it would form wasn't calculated. Any metal from the precursor by itself grows at this compound face's rates, though it would soon cover the face, so such growth may be false. The precursor's carbon has no sink in the model's main runs, so any that stays shuts the face, and limits the growth by assumption. A lack of deposition by the precursor alone, or a window's upper end, is therefore no sign that it's stable. In the other limit, if its carbon can also become graphite with no barrier, which may be too easy, the precursor alone first goes on depositing at 75 °C in rev-vdW-DF2. Only bare C atoms and chains become graphite, so any other fragments can jam the face, and delay that by over 100 K. Growth counts as self-limited at 250 to 450 °C in rev-vdW-DF2; 300 to 575 °C in optB88-vdW, though it's unlimited at a lower temperature. Only thresholds tell the two apart, so it may still rise in step with the dose. Near or below the simulated amounts of O*, DFT's layers rebuild the face or react, so their saturation is unsure, and a real face may go on reacting."}, {"member": "Ni(iPr-amd)2", "note": "None up to 923 K in rev-vdW-DF2, r²SCAN+rVV10, optB88-vdW and RPBE. As the precursor lands, a ligand already lets go of much of its hold on the metal, so its binding includes that, and its first barriers aren't those of the whole molecule. Whether a search finds such a form is partly chance, and can make similar precursors' binding differ by over 2 eV. The precursor's carbon has no sink in the model's main runs, so any that stays shuts the face, and limits the growth by assumption. A lack of deposition by the precursor alone, or a window's upper end, is therefore no sign that it's stable. In the other limit, if its carbon can also become graphite with no barrier, which may be too easy, the precursor alone first goes on depositing at 450 °C in rev-vdW-DF2. Only bare C atoms and chains become graphite, so any other fragments can jam the face, and delay that by over 100 K."}, {"member": "Ni(iPr-dad)2", "note": "None up to 923 K in rev-vdW-DF2, r²SCAN+rVV10, optB88-vdW and RPBE. The cycles already deposit from 623 K in r²SCAN+rVV10 (solid AlN), and only the favouring of that solid keeps this from counting. How much of it would form wasn't calculated. The precursor's carbon has no sink in the model's main runs, so any that stays shuts the face, and limits the growth by assumption. A lack of deposition by the precursor alone, or a window's upper end, is therefore no sign that it's stable. In the other limit, if its carbon can also become graphite with no barrier, which may be too easy, the precursor alone first goes on depositing at 500 °C in rev-vdW-DF2. Only bare C atoms and chains become graphite, so any other fragments can jam the face, and delay that by over 100 K. "}, {"member": "Ni(tmeda)Cl2", "note": "None up to 923 K in rev-vdW-DF2, r²SCAN+rVV10, optB88-vdW and RPBE. The precursor's carbon has no sink in the model's main runs, so any that stays shuts the face, and limits the growth by assumption. A lack of deposition by the precursor alone, or a window's upper end, is therefore no sign that it's stable. In the other limit, if its carbon can also become graphite with no barrier, which may be too easy, the precursor alone first goes on depositing at 425 °C in rev-vdW-DF2. Only bare C atoms and chains become graphite, so any other fragments can jam the face, and delay that by over 100 K. Each functional takes free Ni(tmeda)Cl2 at its own lowest spin, with 0 unpaired electrons in rev-vdW-DF2, but 2 in r²SCAN+rVV10 and 2 in RPBE. On the face they all began from rev-vdW-DF2's spin, so one that favours another may bind it too weakly, by up to several tenths of an eV."}, {"member": "NiCl2", "note": "None up to 923 K in rev-vdW-DF2, r²SCAN+rVV10, optB88-vdW and RPBE. For this halide the functionals may err downhill. rev-vdW-DF2's enthalpy of NiCl2(g) → Ni(s) + Cl2(g) at 25 °C is 0.29 eV, 63% under CCSD(T)'s 0.78 (which uses the metal's measured sublimation), and optB88-vdW's is near it. So their growth, above all by the precursor alone, may be false or begin too cold. Any metal from the precursor by itself grows at this compound face's rates, though it would soon cover the face, so such growth may be false. In rev-vdW-DF2 NiCl2's dose is over 10,000 times its vapour pressure at 50 to 275 °C, so it would probably just condense there. The model doesn't let it, so any growth there may be false."}, {"member": "NiCp(NO)", "note": "None up to 923 K in rev-vdW-DF2, r²SCAN+rVV10, optB88-vdW and RPBE. The precursor's carbon has no sink in the model's main runs, so any that stays shuts the face, and limits the growth by assumption. A lack of deposition by the precursor alone, or a window's upper end, is therefore no sign that it's stable. In the other limit, if its carbon can also become graphite with no barrier, which may be too easy, the precursor alone still stops up to 650 °C in rev-vdW-DF2. Other residues, or fragments that don't reach bare C, can still shut the face, so that is no sign of stability either. In rev-vdW-DF2 at 375 °C a dose converts or removes nearly all of the main solid in the one layer within reach, so with a deeper reach it might go on. Near or below the simulated amounts of O*, DFT's layers rebuild the face or react, so their saturation is unsure, and a real face may go on reacting."}]}, {"quantity": "the lowest temperature at which the precursor by itself goes on depositing its metal, or a carbide, nitride, oxide or phosphide of it, in K", "methods_and_checks": ["Our own mean-field simulations of thermal ALD on one face of the film, every 25 °C from 50 to 650 °C, with rate constants from plane-wave DFT: rev-vdW-DF2's structures and vibrations, and each functional's single points. Doses are 10 Pa of the precursor for 2 s and 100 Pa of each co-reactant for 10 s. optB88-vdW is close kin to rev-vdW-DF2, and RPBE has no dispersion, which can give a molecule a false barrier to landing. The model has only the film's own surface and buries free carbon only where a quantity says so, so it can miss the decomposition that ends a real window. It assumes that by-products never return, so that an uphill cycle can run, that a dose of Si or B limits itself, and that just one layer of a compound film can react in a cycle, and mixes freely. It also assumes that H and a co-reactant's own species don't crowd the precursor's, though in DFT's layers they do. Many windows rest on that, so a note gives rev-vdW-DF2's value with shared crowding where it differs. Each cycle has its own list of steps, whose choice can change a carbon-bearing precursor's growth hundreds of times, and decide whether there is any. A full layer can jam, since a step's products need their whole size in it, which can give a false lack of growth. Growth can be very sensitive to those sizes: making one residue 7% smaller cut one cycle's a hundredfold, and giving fragments that differ only in H their own sizes, in place of one, moved some onsets by over 200 K, in several functionals alike. Growth counts as the film's where it's near its composition, the precursor doesn't go on depositing with its residues, and no one foreign solid stays favoured, with over one atom a nm² of its foreign elements on the face, through all the doses (in unlimited growth, the precursor's) of the last cycle, or of most of the last ones where they swing. One usually is after some dose, so a real film may be impure. Growth doesn't count as self-limited where a longer dose of the precursor, or of a co-reactant with Al or Zn, was found to raise the deposit steeply, to several layers. All four functionals put every checked deposition from a halide, a carbonyl or RuO4 too far uphill, by about half of its enthalpy's mean size, so a lack of growth, or etching, may be false even where they agree. This model missed our pass mark against published processes (70% of each outcome right, and temperatures within 50 K, better than guessing their median and 75% in order). So did an earlier version, whose cases guided its changes. It ran at its own doses, on flat faces, and is fitted to no case, but wasn't built blind to any. Growth counted, self-limited or not, at any temperature that the paper tried, unless one foreign solid stayed favoured. The figures are rev-vdW-DF2's. Its new cases are too few for a pass. Of 6 processes that grew the metal, it grew it in 3, but all of those are just old cases with one more dose. In 6 that grew an oxide or a nitride, it grew no metal, but nothing else either. For 7 precursors, its temperatures of decomposition were a mean 219 K from the published ones (42% of the absolute temperature; +162 K with its sign), or 120 K (23%; +40 K) if their carbon can become graphite, against 85 K for guessing their median. Many of the published ones are only upper bounds, and one is disputed. On the old cases, which are no test of the changes, it grew the metal in 19 of the 24 that did (RPBE in 4, and rev-vdW-DF2 in 2 if every adsorbate crowds every other), and wrongly in 3 of the 11 that didn't. It was off by 78 K (16%; +58 K) in 18 lowest reported temperatures of growth, against 47 K for guessing, and by 267 K (50%; +255 K) in 8 of decomposition, or 126 K (24%; +37 K) with graphite, against 86 K. Temperatures outside 50 to 650 °C count as those ends, and without graphite 9 of the 15 precursors didn't decompose below 650 °C. Most of the processes that grew the metal burn the ligands of Ru, Rh or Ir, and none confirms the model's growth from a chloride, or of a silicide or an aluminide. The model also missed our pass mark on published processes for Co, Cu, Ni, Pt, W and four nitrides, with no silicide or aluminide among them. They were listed beforehand, but the model was then changed after runs on closely related cycles, and a few weren't calculated. In rev-vdW-DF2 it grew the metal in 13 of 15 that did (7 if every adsorbate crowds every other, and 4 in RPBE), though two of those were only a Cu precursor's own decomposition. The count stayed at 13 until more of nitrogen's steps were added, which made it 14, but that came after these results had been seen, so the gain is no test. It grew the metal in just 2 of 12 more that had been set aside as poorer tests. It grew a conducting nitride in 2 of 10 that did, and only from 450 °C. Of 28 that gave an oxide, another nitride or nothing, it wrongly grew the conductor in 11 (4 with that crowding), and nothing in 14. With O₂ or O₃ as the only co-reactant, all 12 processes of Co, Cu, Ni and W really gave oxides, but it gave the metal in 7. It was off by a mean 122 K (23% of the absolute temperature; +89 K with its sign) in 11 lowest reported temperatures of growth, most of all on the nitrides, against 79 K for guessing their median. In 11 temperatures of decomposition, many only bounds and none on Cu or Ni, it was off by 264 K (51%; +264 K), or 135 K (26%; +84 K) with graphite, against 66 K. Those figures count as 650 °C the 2 that didn't grow below that, and the 7 that didn't decompose (1 with graphite)."], "members": [{"member": "Ni(CH2CHCH2)2", "note": "No temperature can be given in r²SCAN+rVV10 and RPBE. With shared crowding, 498 K. Any metal from the precursor by itself grows at this compound face's rates, though it would soon cover the face, so such growth may be false. The precursor's carbon has no sink in the model's main runs, so any that stays shuts the face, and limits the growth by assumption. A lack of deposition by the precursor alone, or a window's upper end, is therefore no sign that it's stable. In the other limit, if its carbon can also become graphite with no barrier, which may be too easy, the precursor alone first goes on depositing at 150 °C in rev-vdW-DF2. Only bare C atoms and chains become graphite, so any other fragments can jam the face, and delay that by over 100 K.", "rev-vdW-DF2": 548.0}, {"member": "Ni(CH2CHCH2)Cp", "note": "No temperature can be given in rev-vdW-DF2, r²SCAN+rVV10, optB88-vdW and RPBE. The precursor's carbon has no sink in the model's main runs, so any that stays shuts the face, and limits the growth by assumption. A lack of deposition by the precursor alone, or a window's upper end, is therefore no sign that it's stable. In the other limit, if its carbon can also become graphite with no barrier, which may be too easy, the precursor alone first goes on depositing at 400 °C in rev-vdW-DF2. Only bare C atoms and chains become graphite, so any other fragments can jam the face, and delay that by over 100 K."}, {"member": "Ni(CO)4", "note": "Perhaps lower in rev-vdW-DF2, optB88-vdW and RPBE. With shared crowding, 348 K. Any metal from the precursor by itself grows at this compound face's rates, though it would soon cover the face, so such growth may be false. The precursor's carbon has no sink in the model's main runs, so any that stays shuts the face, and limits the growth by assumption. A lack of deposition by the precursor alone, or a window's upper end, is therefore no sign that it's stable. In the other limit, if its carbon can also become graphite with no barrier, which may be too easy, the precursor alone first goes on depositing at 50 °C in rev-vdW-DF2. Only bare C atoms and chains become graphite, so any other fragments can jam the face, and delay that by over 100 K.", "rev-vdW-DF2": 323.0, "r²SCAN+rVV10": 348.0, "RPBE": 323.0}, {"member": "Ni(EtCp)2", "note": "No temperature can be given in RPBE. Any metal from the precursor by itself grows at this compound face's rates, though it would soon cover the face, so such growth may be false. The precursor's carbon has no sink in the model's main runs, so any that stays shuts the face, and limits the growth by assumption. A lack of deposition by the precursor alone, or a window's upper end, is therefore no sign that it's stable. In the other limit, if its carbon can also become graphite with no barrier, which may be too easy, the precursor alone first goes on depositing at 225 °C in rev-vdW-DF2. Only bare C atoms and chains become graphite, so any other fragments can jam the face, and delay that by over 100 K.", "rev-vdW-DF2": 498.0, "r²SCAN+rVV10": 773.0}, {"member": "Ni(Me-amd)2", "note": "Any metal from the precursor by itself grows at this compound face's rates, though it would soon cover the face, so such growth may be false. As the precursor lands, a ligand already lets go of much of its hold on the metal, so its binding includes that, and its first barriers aren't those of the whole molecule. Whether a search finds such a form is partly chance, and can make similar precursors' binding differ by over 2 eV. The precursor's carbon has no sink in the model's main runs, so any that stays shuts the face, and limits the growth by assumption. A lack of deposition by the precursor alone, or a window's upper end, is therefore no sign that it's stable. In the other limit, if its carbon can also become graphite with no barrier, which may be too easy, the precursor alone first goes on depositing at 75 °C in rev-vdW-DF2. Only bare C atoms and chains become graphite, so any other fragments can jam the face, and delay that by over 100 K.", "rev-vdW-DF2": 348.0, "r²SCAN+rVV10": 598.0, "RPBE": 473.0}, {"member": "Ni(PF3)4", "note": "None up to 923 K in rev-vdW-DF2, r²SCAN+rVV10, optB88-vdW and RPBE."}, {"member": "Ni(acac)2", "note": "No temperature can be given in rev-vdW-DF2, r²SCAN+rVV10, optB88-vdW and RPBE. The precursor's carbon has no sink in the model's main runs, so any that stays shuts the face, and limits the growth by assumption. A lack of deposition by the precursor alone, or a window's upper end, is therefore no sign that it's stable. In the other limit, if its carbon can also become graphite with no barrier, which may be too easy, the precursor alone still stops up to 650 °C in rev-vdW-DF2. Other residues, or fragments that don't reach bare C, can still shut the face, so that is no sign of stability either. Near or below the simulated amounts of O*, DFT's layers rebuild the face or react, so their saturation is unsure, and a real face may go on reacting."}, {"member": "Ni(dmap)2", "note": "No temperature can be given in RPBE. Any metal from the precursor by itself grows at this compound face's rates, though it would soon cover the face, so such growth may be false. The precursor's carbon has no sink in the model's main runs, so any that stays shuts the face, and limits the growth by assumption. A lack of deposition by the precursor alone, or a window's upper end, is therefore no sign that it's stable. In the other limit, if its carbon can also become graphite with no barrier, which may be too easy, the precursor alone first goes on depositing at 75 °C in rev-vdW-DF2. Only bare C atoms and chains become graphite, so any other fragments can jam the face, and delay that by over 100 K. Near or below the simulated amounts of O*, DFT's layers rebuild the face or react, so their saturation is unsure, and a real face may go on reacting.", "rev-vdW-DF2": 348.0}, {"member": "Ni(iPr-amd)2", "note": "No temperature can be given in rev-vdW-DF2, r²SCAN+rVV10, optB88-vdW and RPBE. With shared crowding, 723 K. As the precursor lands, a ligand already lets go of much of its hold on the metal, so its binding includes that, and its first barriers aren't those of the whole molecule. Whether a search finds such a form is partly chance, and can make similar precursors' binding differ by over 2 eV. The precursor's carbon has no sink in the model's main runs, so any that stays shuts the face, and limits the growth by assumption. A lack of deposition by the precursor alone, or a window's upper end, is therefore no sign that it's stable. In the other limit, if its carbon can also become graphite with no barrier, which may be too easy, the precursor alone first goes on depositing at 450 °C in rev-vdW-DF2. Only bare C atoms and chains become graphite, so any other fragments can jam the face, and delay that by over 100 K."}, {"member": "Ni(iPr-dad)2", "note": "No temperature can be given in rev-vdW-DF2, r²SCAN+rVV10, optB88-vdW and RPBE. The precursor's carbon has no sink in the model's main runs, so any that stays shuts the face, and limits the growth by assumption. A lack of deposition by the precursor alone, or a window's upper end, is therefore no sign that it's stable. In the other limit, if its carbon can also become graphite with no barrier, which may be too easy, the precursor alone first goes on depositing at 500 °C in rev-vdW-DF2. Only bare C atoms and chains become graphite, so any other fragments can jam the face, and delay that by over 100 K."}, {"member": "Ni(tmeda)Cl2", "note": "No temperature can be given in rev-vdW-DF2, r²SCAN+rVV10, optB88-vdW and RPBE. With shared crowding, 798 K. The precursor's carbon has no sink in the model's main runs, so any that stays shuts the face, and limits the growth by assumption. A lack of deposition by the precursor alone, or a window's upper end, is therefore no sign that it's stable. In the other limit, if its carbon can also become graphite with no barrier, which may be too easy, the precursor alone first goes on depositing at 425 °C in rev-vdW-DF2. Only bare C atoms and chains become graphite, so any other fragments can jam the face, and delay that by over 100 K. Each functional takes free Ni(tmeda)Cl2 at its own lowest spin, with 0 unpaired electrons in rev-vdW-DF2, but 2 in r²SCAN+rVV10 and 2 in RPBE. On the face they all began from rev-vdW-DF2's spin, so one that favours another may bind it too weakly, by up to several tenths of an eV."}, {"member": "NiCl2", "note": "For this halide the functionals may err downhill. rev-vdW-DF2's enthalpy of NiCl2(g) → Ni(s) + Cl2(g) at 25 °C is 0.29 eV, 63% under CCSD(T)'s 0.78 (which uses the metal's measured sublimation), and optB88-vdW's is near it. So their growth, above all by the precursor alone, may be false or begin too cold. Any metal from the precursor by itself grows at this compound face's rates, though it would soon cover the face, so such growth may be false. In rev-vdW-DF2 NiCl2's dose is over 10,000 times its vapour pressure at 50 to 275 °C, so it would probably just condense there. The model doesn't let it, so any growth there may be false.", "rev-vdW-DF2": 623.0, "r²SCAN+rVV10": 923.0, "RPBE": 923.0}, {"member": "NiCp(NO)", "note": "No temperature can be given in rev-vdW-DF2, r²SCAN+rVV10, optB88-vdW and RPBE. The precursor's carbon has no sink in the model's main runs, so any that stays shuts the face, and limits the growth by assumption. A lack of deposition by the precursor alone, or a window's upper end, is therefore no sign that it's stable. In the other limit, if its carbon can also become graphite with no barrier, which may be too easy, the precursor alone still stops up to 650 °C in rev-vdW-DF2. Other residues, or fragments that don't reach bare C, can still shut the face, so that is no sign of stability either. Near or below the simulated amounts of O*, DFT's layers rebuild the face or react, so their saturation is unsure, and a real face may go on reacting."}]}, {"quantity": "the lowest temperature at which one dose of the precursor by itself leaves a C atom a nm² in broken ligands, in K", "methods_and_checks": ["Our own mean-field simulations of thermal ALD on one face of the film, every 25 °C from 50 to 650 °C, with rate constants from plane-wave DFT: rev-vdW-DF2's structures and vibrations, and each functional's single points. Doses are 10 Pa of the precursor for 2 s and 100 Pa of each co-reactant for 10 s. optB88-vdW is close kin to rev-vdW-DF2, and RPBE has no dispersion, which can give a molecule a false barrier to landing. The model has only the film's own surface and buries free carbon only where a quantity says so, so it can miss the decomposition that ends a real window. It assumes that by-products never return, so that an uphill cycle can run, that a dose of Si or B limits itself, and that just one layer of a compound film can react in a cycle, and mixes freely. It also assumes that H and a co-reactant's own species don't crowd the precursor's, though in DFT's layers they do. Many windows rest on that, so a note gives rev-vdW-DF2's value with shared crowding where it differs. Each cycle has its own list of steps, whose choice can change a carbon-bearing precursor's growth hundreds of times, and decide whether there is any. A full layer can jam, since a step's products need their whole size in it, which can give a false lack of growth. Growth can be very sensitive to those sizes: making one residue 7% smaller cut one cycle's a hundredfold, and giving fragments that differ only in H their own sizes, in place of one, moved some onsets by over 200 K, in several functionals alike. Growth counts as the film's where it's near its composition, the precursor doesn't go on depositing with its residues, and no one foreign solid stays favoured, with over one atom a nm² of its foreign elements on the face, through all the doses (in unlimited growth, the precursor's) of the last cycle, or of most of the last ones where they swing. One usually is after some dose, so a real film may be impure. Growth doesn't count as self-limited where a longer dose of the precursor, or of a co-reactant with Al or Zn, was found to raise the deposit steeply, to several layers. All four functionals put every checked deposition from a halide, a carbonyl or RuO4 too far uphill, by about half of its enthalpy's mean size, so a lack of growth, or etching, may be false even where they agree. This model missed our pass mark against published processes (70% of each outcome right, and temperatures within 50 K, better than guessing their median and 75% in order). So did an earlier version, whose cases guided its changes. It ran at its own doses, on flat faces, and is fitted to no case, but wasn't built blind to any. Growth counted, self-limited or not, at any temperature that the paper tried, unless one foreign solid stayed favoured. The figures are rev-vdW-DF2's. Its new cases are too few for a pass. Of 6 processes that grew the metal, it grew it in 3, but all of those are just old cases with one more dose. In 6 that grew an oxide or a nitride, it grew no metal, but nothing else either. For 7 precursors, its temperatures of decomposition were a mean 219 K from the published ones (42% of the absolute temperature; +162 K with its sign), or 120 K (23%; +40 K) if their carbon can become graphite, against 85 K for guessing their median. Many of the published ones are only upper bounds, and one is disputed. On the old cases, which are no test of the changes, it grew the metal in 19 of the 24 that did (RPBE in 4, and rev-vdW-DF2 in 2 if every adsorbate crowds every other), and wrongly in 3 of the 11 that didn't. It was off by 78 K (16%; +58 K) in 18 lowest reported temperatures of growth, against 47 K for guessing, and by 267 K (50%; +255 K) in 8 of decomposition, or 126 K (24%; +37 K) with graphite, against 86 K. Temperatures outside 50 to 650 °C count as those ends, and without graphite 9 of the 15 precursors didn't decompose below 650 °C. Most of the processes that grew the metal burn the ligands of Ru, Rh or Ir, and none confirms the model's growth from a chloride, or of a silicide or an aluminide. The model also missed our pass mark on published processes for Co, Cu, Ni, Pt, W and four nitrides, with no silicide or aluminide among them. They were listed beforehand, but the model was then changed after runs on closely related cycles, and a few weren't calculated. In rev-vdW-DF2 it grew the metal in 13 of 15 that did (7 if every adsorbate crowds every other, and 4 in RPBE), though two of those were only a Cu precursor's own decomposition. The count stayed at 13 until more of nitrogen's steps were added, which made it 14, but that came after these results had been seen, so the gain is no test. It grew the metal in just 2 of 12 more that had been set aside as poorer tests. It grew a conducting nitride in 2 of 10 that did, and only from 450 °C. Of 28 that gave an oxide, another nitride or nothing, it wrongly grew the conductor in 11 (4 with that crowding), and nothing in 14. With O₂ or O₃ as the only co-reactant, all 12 processes of Co, Cu, Ni and W really gave oxides, but it gave the metal in 7. It was off by a mean 122 K (23% of the absolute temperature; +89 K with its sign) in 11 lowest reported temperatures of growth, most of all on the nitrides, against 79 K for guessing their median. In 11 temperatures of decomposition, many only bounds and none on Cu or Ni, it was off by 264 K (51%; +264 K), or 135 K (26%; +84 K) with graphite, against 66 K. Those figures count as 650 °C the 2 that didn't grow below that, and the 7 that didn't decompose (1 with graphite)."], "members": [{"member": "Ni(CH2CHCH2)2", "note": "None up to 923 K in RPBE. Perhaps lower in rev-vdW-DF2, r²SCAN+rVV10 and optB88-vdW. Any metal from the precursor by itself grows at this compound face's rates, though it would soon cover the face, so such growth may be false. The precursor's carbon has no sink in the model's main runs, so any that stays shuts the face, and limits the growth by assumption. A lack of deposition by the precursor alone, or a window's upper end, is therefore no sign that it's stable. In the other limit, if its carbon can also become graphite with no barrier, which may be too easy, the precursor alone first goes on depositing at 150 °C in rev-vdW-DF2. Only bare C atoms and chains become graphite, so any other fragments can jam the face, and delay that by over 100 K.", "rev-vdW-DF2": 323.0, "r²SCAN+rVV10": 323.0, "optB88-vdW": 323.0}, {"member": "Ni(CH2CHCH2)Cp", "note": "None up to 923 K in RPBE. Perhaps lower in r²SCAN+rVV10. The precursor's carbon has no sink in the model's main runs, so any that stays shuts the face, and limits the growth by assumption. A lack of deposition by the precursor alone, or a window's upper end, is therefore no sign that it's stable. In the other limit, if its carbon can also become graphite with no barrier, which may be too easy, the precursor alone first goes on depositing at 400 °C in rev-vdW-DF2. Only bare C atoms and chains become graphite, so any other fragments can jam the face, and delay that by over 100 K.", "rev-vdW-DF2": 423.0, "r²SCAN+rVV10": 323.0, "optB88-vdW": 473.0}, {"member": "Ni(CO)4", "note": "None up to 923 K in RPBE. With shared crowding, none. Any metal from the precursor by itself grows at this compound face's rates, though it would soon cover the face, so such growth may be false. The precursor's carbon has no sink in the model's main runs, so any that stays shuts the face, and limits the growth by assumption. A lack of deposition by the precursor alone, or a window's upper end, is therefore no sign that it's stable. In the other limit, if its carbon can also become graphite with no barrier, which may be too easy, the precursor alone first goes on depositing at 50 °C in rev-vdW-DF2. Only bare C atoms and chains become graphite, so any other fragments can jam the face, and delay that by over 100 K.", "rev-vdW-DF2": 748.0, "r²SCAN+rVV10": 673.0, "optB88-vdW": 823.0}, {"member": "Ni(EtCp)2", "note": "None up to 923 K in rev-vdW-DF2 and RPBE. Perhaps lower in r²SCAN+rVV10. Any metal from the precursor by itself grows at this compound face's rates, though it would soon cover the face, so such growth may be false. The precursor's carbon has no sink in the model's main runs, so any that stays shuts the face, and limits the growth by assumption. A lack of deposition by the precursor alone, or a window's upper end, is therefore no sign that it's stable. In the other limit, if its carbon can also become graphite with no barrier, which may be too easy, the precursor alone first goes on depositing at 225 °C in rev-vdW-DF2. Only bare C atoms and chains become graphite, so any other fragments can jam the face, and delay that by over 100 K.", "r²SCAN+rVV10": 323.0, "optB88-vdW": 498.0}, {"member": "Ni(Me-amd)2", "note": "None up to 923 K in RPBE. Perhaps lower in r²SCAN+rVV10. Any metal from the precursor by itself grows at this compound face's rates, though it would soon cover the face, so such growth may be false. As the precursor lands, a ligand already lets go of much of its hold on the metal, so its binding includes that, and its first barriers aren't those of the whole molecule. Whether a search finds such a form is partly chance, and can make similar precursors' binding differ by over 2 eV. The precursor's carbon has no sink in the model's main runs, so any that stays shuts the face, and limits the growth by assumption. A lack of deposition by the precursor alone, or a window's upper end, is therefore no sign that it's stable. In the other limit, if its carbon can also become graphite with no barrier, which may be too easy, the precursor alone first goes on depositing at 75 °C in rev-vdW-DF2. Only bare C atoms and chains become graphite, so any other fragments can jam the face, and delay that by over 100 K.", "rev-vdW-DF2": 348.0, "r²SCAN+rVV10": 323.0, "optB88-vdW": 398.0}, {"member": "Ni(acac)2", "note": "None up to 923 K in RPBE. Perhaps lower in rev-vdW-DF2, r²SCAN+rVV10 and optB88-vdW. The precursor's carbon has no sink in the model's main runs, so any that stays shuts the face, and limits the growth by assumption. A lack of deposition by the precursor alone, or a window's upper end, is therefore no sign that it's stable. In the other limit, if its carbon can also become graphite with no barrier, which may be too easy, the precursor alone still stops up to 650 °C in rev-vdW-DF2. Other residues, or fragments that don't reach bare C, can still shut the face, so that is no sign of stability either. Near or below the simulated amounts of O*, DFT's layers rebuild the face or react, so their saturation is unsure, and a real face may go on reacting.", "rev-vdW-DF2": 323.0, "r²SCAN+rVV10": 323.0, "optB88-vdW": 323.0}, {"member": "Ni(dmap)2", "note": "None up to 923 K in RPBE. With shared crowding, 423 K. Any metal from the precursor by itself grows at this compound face's rates, though it would soon cover the face, so such growth may be false. The precursor's carbon has no sink in the model's main runs, so any that stays shuts the face, and limits the growth by assumption. A lack of deposition by the precursor alone, or a window's upper end, is therefore no sign that it's stable. In the other limit, if its carbon can also become graphite with no barrier, which may be too easy, the precursor alone first goes on depositing at 75 °C in rev-vdW-DF2. Only bare C atoms and chains become graphite, so any other fragments can jam the face, and delay that by over 100 K. Near or below the simulated amounts of O*, DFT's layers rebuild the face or react, so their saturation is unsure, and a real face may go on reacting.", "rev-vdW-DF2": 398.0, "r²SCAN+rVV10": 398.0}, {"member": "Ni(iPr-amd)2", "note": "None up to 923 K in RPBE. Perhaps lower in rev-vdW-DF2, r²SCAN+rVV10 and optB88-vdW. As the precursor lands, a ligand already lets go of much of its hold on the metal, so its binding includes that, and its first barriers aren't those of the whole molecule. Whether a search finds such a form is partly chance, and can make similar precursors' binding differ by over 2 eV. The precursor's carbon has no sink in the model's main runs, so any that stays shuts the face, and limits the growth by assumption. A lack of deposition by the precursor alone, or a window's upper end, is therefore no sign that it's stable. In the other limit, if its carbon can also become graphite with no barrier, which may be too easy, the precursor alone first goes on depositing at 450 °C in rev-vdW-DF2. Only bare C atoms and chains become graphite, so any other fragments can jam the face, and delay that by over 100 K.", "rev-vdW-DF2": 323.0, "r²SCAN+rVV10": 323.0, "optB88-vdW": 323.0}, {"member": "Ni(iPr-dad)2", "note": "None up to 923 K in RPBE. Perhaps lower in rev-vdW-DF2, r²SCAN+rVV10 and optB88-vdW. The precursor's carbon has no sink in the model's main runs, so any that stays shuts the face, and limits the growth by assumption. A lack of deposition by the precursor alone, or a window's upper end, is therefore no sign that it's stable. In the other limit, if its carbon can also become graphite with no barrier, which may be too easy, the precursor alone first goes on depositing at 500 °C in rev-vdW-DF2. Only bare C atoms and chains become graphite, so any other fragments can jam the face, and delay that by over 100 K.", "rev-vdW-DF2": 323.0, "r²SCAN+rVV10": 323.0, "optB88-vdW": 323.0}, {"member": "Ni(tmeda)Cl2", "note": "With shared crowding, 598 K. The precursor's carbon has no sink in the model's main runs, so any that stays shuts the face, and limits the growth by assumption. A lack of deposition by the precursor alone, or a window's upper end, is therefore no sign that it's stable. In the other limit, if its carbon can also become graphite with no barrier, which may be too easy, the precursor alone first goes on depositing at 425 °C in rev-vdW-DF2. Only bare C atoms and chains become graphite, so any other fragments can jam the face, and delay that by over 100 K. Each functional takes free Ni(tmeda)Cl2 at its own lowest spin, with 0 unpaired electrons in rev-vdW-DF2, but 2 in r²SCAN+rVV10 and 2 in RPBE. On the face they all began from rev-vdW-DF2's spin, so one that favours another may bind it too weakly, by up to several tenths of an eV.", "r²SCAN+rVV10": 348.0, "optB88-vdW": 648.0, "RPBE": 898.0}, {"member": "NiCp(NO)", "note": "The precursor's carbon has no sink in the model's main runs, so any that stays shuts the face, and limits the growth by assumption. A lack of deposition by the precursor alone, or a window's upper end, is therefore no sign that it's stable. In the other limit, if its carbon can also become graphite with no barrier, which may be too easy, the precursor alone still stops up to 650 °C in rev-vdW-DF2. Other residues, or fragments that don't reach bare C, can still shut the face, so that is no sign of stability either. Near or below the simulated amounts of O*, DFT's layers rebuild the face or react, so their saturation is unsure, and a real face may go on reacting.", "rev-vdW-DF2": 598.0, "r²SCAN+rVV10": 623.0, "optB88-vdW": 598.0, "RPBE": 698.0}]}, {"quantity": "the lowest temperature at which the precursor by itself goes on depositing if its carbon can also become graphite with no barrier, in K", "methods_and_checks": ["Our own mean-field simulations of thermal ALD on one face of the film, every 25 °C from 50 to 650 °C, with rate constants from plane-wave DFT: rev-vdW-DF2's structures and vibrations, and each functional's single points. Doses are 10 Pa of the precursor for 2 s and 100 Pa of each co-reactant for 10 s. optB88-vdW is close kin to rev-vdW-DF2, and RPBE has no dispersion, which can give a molecule a false barrier to landing. The model has only the film's own surface and buries free carbon only where a quantity says so, so it can miss the decomposition that ends a real window. It assumes that by-products never return, so that an uphill cycle can run, that a dose of Si or B limits itself, and that just one layer of a compound film can react in a cycle, and mixes freely. It also assumes that H and a co-reactant's own species don't crowd the precursor's, though in DFT's layers they do. Many windows rest on that, so a note gives rev-vdW-DF2's value with shared crowding where it differs. Each cycle has its own list of steps, whose choice can change a carbon-bearing precursor's growth hundreds of times, and decide whether there is any. A full layer can jam, since a step's products need their whole size in it, which can give a false lack of growth. Growth can be very sensitive to those sizes: making one residue 7% smaller cut one cycle's a hundredfold, and giving fragments that differ only in H their own sizes, in place of one, moved some onsets by over 200 K, in several functionals alike. Growth counts as the film's where it's near its composition, the precursor doesn't go on depositing with its residues, and no one foreign solid stays favoured, with over one atom a nm² of its foreign elements on the face, through all the doses (in unlimited growth, the precursor's) of the last cycle, or of most of the last ones where they swing. One usually is after some dose, so a real film may be impure. Growth doesn't count as self-limited where a longer dose of the precursor, or of a co-reactant with Al or Zn, was found to raise the deposit steeply, to several layers. All four functionals put every checked deposition from a halide, a carbonyl or RuO4 too far uphill, by about half of its enthalpy's mean size, so a lack of growth, or etching, may be false even where they agree. This model missed our pass mark against published processes (70% of each outcome right, and temperatures within 50 K, better than guessing their median and 75% in order). So did an earlier version, whose cases guided its changes. It ran at its own doses, on flat faces, and is fitted to no case, but wasn't built blind to any. Growth counted, self-limited or not, at any temperature that the paper tried, unless one foreign solid stayed favoured. The figures are rev-vdW-DF2's. Its new cases are too few for a pass. Of 6 processes that grew the metal, it grew it in 3, but all of those are just old cases with one more dose. In 6 that grew an oxide or a nitride, it grew no metal, but nothing else either. For 7 precursors, its temperatures of decomposition were a mean 219 K from the published ones (42% of the absolute temperature; +162 K with its sign), or 120 K (23%; +40 K) if their carbon can become graphite, against 85 K for guessing their median. Many of the published ones are only upper bounds, and one is disputed. On the old cases, which are no test of the changes, it grew the metal in 19 of the 24 that did (RPBE in 4, and rev-vdW-DF2 in 2 if every adsorbate crowds every other), and wrongly in 3 of the 11 that didn't. It was off by 78 K (16%; +58 K) in 18 lowest reported temperatures of growth, against 47 K for guessing, and by 267 K (50%; +255 K) in 8 of decomposition, or 126 K (24%; +37 K) with graphite, against 86 K. Temperatures outside 50 to 650 °C count as those ends, and without graphite 9 of the 15 precursors didn't decompose below 650 °C. Most of the processes that grew the metal burn the ligands of Ru, Rh or Ir, and none confirms the model's growth from a chloride, or of a silicide or an aluminide. The model also missed our pass mark on published processes for Co, Cu, Ni, Pt, W and four nitrides, with no silicide or aluminide among them. They were listed beforehand, but the model was then changed after runs on closely related cycles, and a few weren't calculated. In rev-vdW-DF2 it grew the metal in 13 of 15 that did (7 if every adsorbate crowds every other, and 4 in RPBE), though two of those were only a Cu precursor's own decomposition. The count stayed at 13 until more of nitrogen's steps were added, which made it 14, but that came after these results had been seen, so the gain is no test. It grew the metal in just 2 of 12 more that had been set aside as poorer tests. It grew a conducting nitride in 2 of 10 that did, and only from 450 °C. Of 28 that gave an oxide, another nitride or nothing, it wrongly grew the conductor in 11 (4 with that crowding), and nothing in 14. With O₂ or O₃ as the only co-reactant, all 12 processes of Co, Cu, Ni and W really gave oxides, but it gave the metal in 7. It was off by a mean 122 K (23% of the absolute temperature; +89 K with its sign) in 11 lowest reported temperatures of growth, most of all on the nitrides, against 79 K for guessing their median. In 11 temperatures of decomposition, many only bounds and none on Cu or Ni, it was off by 264 K (51%; +264 K), or 135 K (26%; +84 K) with graphite, against 66 K. Those figures count as 650 °C the 2 that didn't grow below that, and the 7 that didn't decompose (1 with graphite)."], "members": [{"member": "Ni(CH2CHCH2)2", "note": "No temperature can be given in RPBE. Any metal from the precursor by itself grows at this compound face's rates, though it would soon cover the face, so such growth may be false. The precursor's carbon has no sink in the model's main runs, so any that stays shuts the face, and limits the growth by assumption. A lack of deposition by the precursor alone, or a window's upper end, is therefore no sign that it's stable. In the other limit, if its carbon can also become graphite with no barrier, which may be too easy, the precursor alone first goes on depositing at 150 °C in rev-vdW-DF2. Only bare C atoms and chains become graphite, so any other fragments can jam the face, and delay that by over 100 K.", "rev-vdW-DF2": 423.0, "r²SCAN+rVV10": 423.0}, {"member": "Ni(CH2CHCH2)Cp", "note": "No temperature can be given in RPBE. The precursor's carbon has no sink in the model's main runs, so any that stays shuts the face, and limits the growth by assumption. A lack of deposition by the precursor alone, or a window's upper end, is therefore no sign that it's stable. In the other limit, if its carbon can also become graphite with no barrier, which may be too easy, the precursor alone first goes on depositing at 400 °C in rev-vdW-DF2. Only bare C atoms and chains become graphite, so any other fragments can jam the face, and delay that by over 100 K.", "rev-vdW-DF2": 673.0, "r²SCAN+rVV10": 648.0, "optB88-vdW": 698.0}, {"member": "Ni(CO)4", "note": "Perhaps lower in rev-vdW-DF2, optB88-vdW and RPBE. With shared crowding, 348 K. Any metal from the precursor by itself grows at this compound face's rates, though it would soon cover the face, so such growth may be false. The precursor's carbon has no sink in the model's main runs, so any that stays shuts the face, and limits the growth by assumption. A lack of deposition by the precursor alone, or a window's upper end, is therefore no sign that it's stable. In the other limit, if its carbon can also become graphite with no barrier, which may be too easy, the precursor alone first goes on depositing at 50 °C in rev-vdW-DF2. Only bare C atoms and chains become graphite, so any other fragments can jam the face, and delay that by over 100 K.", "rev-vdW-DF2": 323.0, "r²SCAN+rVV10": 348.0, "optB88-vdW": 323.0, "RPBE": 323.0}, {"member": "Ni(EtCp)2", "note": "No temperature can be given in RPBE. Any metal from the precursor by itself grows at this compound face's rates, though it would soon cover the face, so such growth may be false. The precursor's carbon has no sink in the model's main runs, so any that stays shuts the face, and limits the growth by assumption. A lack of deposition by the precursor alone, or a window's upper end, is therefore no sign that it's stable. In the other limit, if its carbon can also become graphite with no barrier, which may be too easy, the precursor alone first goes on depositing at 225 °C in rev-vdW-DF2. Only bare C atoms and chains become graphite, so any other fragments can jam the face, and delay that by over 100 K.", "rev-vdW-DF2": 498.0, "r²SCAN+rVV10": 623.0, "optB88-vdW": 523.0}, {"member": "Ni(Me-amd)2", "note": "Any metal from the precursor by itself grows at this compound face's rates, though it would soon cover the face, so such growth may be false. As the precursor lands, a ligand already lets go of much of its hold on the metal, so its binding includes that, and its first barriers aren't those of the whole molecule. Whether a search finds such a form is partly chance, and can make similar precursors' binding differ by over 2 eV. The precursor's carbon has no sink in the model's main runs, so any that stays shuts the face, and limits the growth by assumption. A lack of deposition by the precursor alone, or a window's upper end, is therefore no sign that it's stable. In the other limit, if its carbon can also become graphite with no barrier, which may be too easy, the precursor alone first goes on depositing at 75 °C in rev-vdW-DF2. Only bare C atoms and chains become graphite, so any other fragments can jam the face, and delay that by over 100 K.", "rev-vdW-DF2": 348.0, "r²SCAN+rVV10": 598.0, "optB88-vdW": 398.0, "RPBE": 473.0}, {"member": "Ni(acac)2", "note": "No temperature can be given in rev-vdW-DF2, r²SCAN+rVV10, optB88-vdW and RPBE. The precursor's carbon has no sink in the model's main runs, so any that stays shuts the face, and limits the growth by assumption. A lack of deposition by the precursor alone, or a window's upper end, is therefore no sign that it's stable. In the other limit, if its carbon can also become graphite with no barrier, which may be too easy, the precursor alone still stops up to 650 °C in rev-vdW-DF2. Other residues, or fragments that don't reach bare C, can still shut the face, so that is no sign of stability either. Near or below the simulated amounts of O*, DFT's layers rebuild the face or react, so their saturation is unsure, and a real face may go on reacting."}, {"member": "Ni(dmap)2", "note": "No temperature can be given in RPBE. Any metal from the precursor by itself grows at this compound face's rates, though it would soon cover the face, so such growth may be false. The precursor's carbon has no sink in the model's main runs, so any that stays shuts the face, and limits the growth by assumption. A lack of deposition by the precursor alone, or a window's upper end, is therefore no sign that it's stable. In the other limit, if its carbon can also become graphite with no barrier, which may be too easy, the precursor alone first goes on depositing at 75 °C in rev-vdW-DF2. Only bare C atoms and chains become graphite, so any other fragments can jam the face, and delay that by over 100 K. Near or below the simulated amounts of O*, DFT's layers rebuild the face or react, so their saturation is unsure, and a real face may go on reacting.", "rev-vdW-DF2": 348.0, "optB88-vdW": 398.0}, {"member": "Ni(iPr-amd)2", "note": "No temperature can be given in RPBE. As the precursor lands, a ligand already lets go of much of its hold on the metal, so its binding includes that, and its first barriers aren't those of the whole molecule. Whether a search finds such a form is partly chance, and can make similar precursors' binding differ by over 2 eV. The precursor's carbon has no sink in the model's main runs, so any that stays shuts the face, and limits the growth by assumption. A lack of deposition by the precursor alone, or a window's upper end, is therefore no sign that it's stable. In the other limit, if its carbon can also become graphite with no barrier, which may be too easy, the precursor alone first goes on depositing at 450 °C in rev-vdW-DF2. Only bare C atoms and chains become graphite, so any other fragments can jam the face, and delay that by over 100 K.", "rev-vdW-DF2": 723.0, "r²SCAN+rVV10": 798.0, "optB88-vdW": 748.0}, {"member": "Ni(iPr-dad)2", "note": "No temperature can be given in RPBE. The precursor's carbon has no sink in the model's main runs, so any that stays shuts the face, and limits the growth by assumption. A lack of deposition by the precursor alone, or a window's upper end, is therefore no sign that it's stable. In the other limit, if its carbon can also become graphite with no barrier, which may be too easy, the precursor alone first goes on depositing at 500 °C in rev-vdW-DF2. Only bare C atoms and chains become graphite, so any other fragments can jam the face, and delay that by over 100 K.", "rev-vdW-DF2": 773.0, "r²SCAN+rVV10": 848.0, "optB88-vdW": 798.0}, {"member": "Ni(tmeda)Cl2", "note": "With shared crowding, 723 K. The precursor's carbon has no sink in the model's main runs, so any that stays shuts the face, and limits the growth by assumption. A lack of deposition by the precursor alone, or a window's upper end, is therefore no sign that it's stable. In the other limit, if its carbon can also become graphite with no barrier, which may be too easy, the precursor alone first goes on depositing at 425 °C in rev-vdW-DF2. Only bare C atoms and chains become graphite, so any other fragments can jam the face, and delay that by over 100 K. Each functional takes free Ni(tmeda)Cl2 at its own lowest spin, with 0 unpaired electrons in rev-vdW-DF2, but 2 in r²SCAN+rVV10 and 2 in RPBE. On the face they all began from rev-vdW-DF2's spin, so one that favours another may bind it too weakly, by up to several tenths of an eV.", "rev-vdW-DF2": 698.0, "r²SCAN+rVV10": 773.0, "optB88-vdW": 698.0, "RPBE": 873.0}, {"member": "NiCp(NO)", "note": "No temperature can be given in rev-vdW-DF2, r²SCAN+rVV10, optB88-vdW and RPBE. The precursor's carbon has no sink in the model's main runs, so any that stays shuts the face, and limits the growth by assumption. A lack of deposition by the precursor alone, or a window's upper end, is therefore no sign that it's stable. In the other limit, if its carbon can also become graphite with no barrier, which may be too easy, the precursor alone still stops up to 650 °C in rev-vdW-DF2. Other residues, or fragments that don't reach bare C, can still shut the face, so that is no sign of stability either. Near or below the simulated amounts of O*, DFT's layers rebuild the face or react, so their saturation is unsure, and a real face may go on reacting."}]}, {"quantity": "the width of the film's window of self-limited growth up to 400 °C, in K (25 for each temperature in it)", "methods_and_checks": ["Our own mean-field simulations of thermal ALD on one face of the film, every 25 °C from 50 to 650 °C, with rate constants from plane-wave DFT: rev-vdW-DF2's structures and vibrations, and each functional's single points. Doses are 10 Pa of the precursor for 2 s and 100 Pa of each co-reactant for 10 s. optB88-vdW is close kin to rev-vdW-DF2, and RPBE has no dispersion, which can give a molecule a false barrier to landing. The model has only the film's own surface and buries free carbon only where a quantity says so, so it can miss the decomposition that ends a real window. It assumes that by-products never return, so that an uphill cycle can run, that a dose of Si or B limits itself, and that just one layer of a compound film can react in a cycle, and mixes freely. It also assumes that H and a co-reactant's own species don't crowd the precursor's, though in DFT's layers they do. Many windows rest on that, so a note gives rev-vdW-DF2's value with shared crowding where it differs. Each cycle has its own list of steps, whose choice can change a carbon-bearing precursor's growth hundreds of times, and decide whether there is any. A full layer can jam, since a step's products need their whole size in it, which can give a false lack of growth. Growth can be very sensitive to those sizes: making one residue 7% smaller cut one cycle's a hundredfold, and giving fragments that differ only in H their own sizes, in place of one, moved some onsets by over 200 K, in several functionals alike. Growth counts as the film's where it's near its composition, the precursor doesn't go on depositing with its residues, and no one foreign solid stays favoured, with over one atom a nm² of its foreign elements on the face, through all the doses (in unlimited growth, the precursor's) of the last cycle, or of most of the last ones where they swing. One usually is after some dose, so a real film may be impure. Growth doesn't count as self-limited where a longer dose of the precursor, or of a co-reactant with Al or Zn, was found to raise the deposit steeply, to several layers. All four functionals put every checked deposition from a halide, a carbonyl or RuO4 too far uphill, by about half of its enthalpy's mean size, so a lack of growth, or etching, may be false even where they agree. This model missed our pass mark against published processes (70% of each outcome right, and temperatures within 50 K, better than guessing their median and 75% in order). So did an earlier version, whose cases guided its changes. It ran at its own doses, on flat faces, and is fitted to no case, but wasn't built blind to any. Growth counted, self-limited or not, at any temperature that the paper tried, unless one foreign solid stayed favoured. The figures are rev-vdW-DF2's. Its new cases are too few for a pass. Of 6 processes that grew the metal, it grew it in 3, but all of those are just old cases with one more dose. In 6 that grew an oxide or a nitride, it grew no metal, but nothing else either. For 7 precursors, its temperatures of decomposition were a mean 219 K from the published ones (42% of the absolute temperature; +162 K with its sign), or 120 K (23%; +40 K) if their carbon can become graphite, against 85 K for guessing their median. Many of the published ones are only upper bounds, and one is disputed. On the old cases, which are no test of the changes, it grew the metal in 19 of the 24 that did (RPBE in 4, and rev-vdW-DF2 in 2 if every adsorbate crowds every other), and wrongly in 3 of the 11 that didn't. It was off by 78 K (16%; +58 K) in 18 lowest reported temperatures of growth, against 47 K for guessing, and by 267 K (50%; +255 K) in 8 of decomposition, or 126 K (24%; +37 K) with graphite, against 86 K. Temperatures outside 50 to 650 °C count as those ends, and without graphite 9 of the 15 precursors didn't decompose below 650 °C. Most of the processes that grew the metal burn the ligands of Ru, Rh or Ir, and none confirms the model's growth from a chloride, or of a silicide or an aluminide. The model also missed our pass mark on published processes for Co, Cu, Ni, Pt, W and four nitrides, with no silicide or aluminide among them. They were listed beforehand, but the model was then changed after runs on closely related cycles, and a few weren't calculated. In rev-vdW-DF2 it grew the metal in 13 of 15 that did (7 if every adsorbate crowds every other, and 4 in RPBE), though two of those were only a Cu precursor's own decomposition. The count stayed at 13 until more of nitrogen's steps were added, which made it 14, but that came after these results had been seen, so the gain is no test. It grew the metal in just 2 of 12 more that had been set aside as poorer tests. It grew a conducting nitride in 2 of 10 that did, and only from 450 °C. Of 28 that gave an oxide, another nitride or nothing, it wrongly grew the conductor in 11 (4 with that crowding), and nothing in 14. With O₂ or O₃ as the only co-reactant, all 12 processes of Co, Cu, Ni and W really gave oxides, but it gave the metal in 7. It was off by a mean 122 K (23% of the absolute temperature; +89 K with its sign) in 11 lowest reported temperatures of growth, most of all on the nitrides, against 79 K for guessing their median. In 11 temperatures of decomposition, many only bounds and none on Cu or Ni, it was off by 264 K (51%; +264 K), or 135 K (26%; +84 K) with graphite, against 66 K. Those figures count as 650 °C the 2 that didn't grow below that, and the 7 that didn't decompose (1 with graphite)."], "members": [{"member": "Ni(CH2CHCH2)2", "note": "Any metal from the precursor by itself grows at this compound face's rates, though it would soon cover the face, so such growth may be false. The precursor's carbon has no sink in the model's main runs, so any that stays shuts the face, and limits the growth by assumption. A lack of deposition by the precursor alone, or a window's upper end, is therefore no sign that it's stable. In the other limit, if its carbon can also become graphite with no barrier, which may be too easy, the precursor alone first goes on depositing at 150 °C in rev-vdW-DF2. Only bare C atoms and chains become graphite, so any other fragments can jam the face, and delay that by over 100 K.", "rev-vdW-DF2": 0.0, "r²SCAN+rVV10": 0.0, "optB88-vdW": 0.0, "RPBE": 0.0}, {"member": "Ni(CH2CHCH2)Cp", "note": "The precursor's carbon has no sink in the model's main runs, so any that stays shuts the face, and limits the growth by assumption. A lack of deposition by the precursor alone, or a window's upper end, is therefore no sign that it's stable. In the other limit, if its carbon can also become graphite with no barrier, which may be too easy, the precursor alone first goes on depositing at 400 °C in rev-vdW-DF2. Only bare C atoms and chains become graphite, so any other fragments can jam the face, and delay that by over 100 K.", "rev-vdW-DF2": 0.0, "r²SCAN+rVV10": 50.0, "optB88-vdW": 0.0, "RPBE": 0.0}, {"member": "Ni(CO)4", "note": "Any metal from the precursor by itself grows at this compound face's rates, though it would soon cover the face, so such growth may be false. The precursor's carbon has no sink in the model's main runs, so any that stays shuts the face, and limits the growth by assumption. A lack of deposition by the precursor alone, or a window's upper end, is therefore no sign that it's stable. In the other limit, if its carbon can also become graphite with no barrier, which may be too easy, the precursor alone first goes on depositing at 50 °C in rev-vdW-DF2. Only bare C atoms and chains become graphite, so any other fragments can jam the face, and delay that by over 100 K.", "rev-vdW-DF2": 0.0, "r²SCAN+rVV10": 0.0, "optB88-vdW": 0.0, "RPBE": 0.0}, {"member": "Ni(EtCp)2", "note": "Any metal from the precursor by itself grows at this compound face's rates, though it would soon cover the face, so such growth may be false. The precursor's carbon has no sink in the model's main runs, so any that stays shuts the face, and limits the growth by assumption. A lack of deposition by the precursor alone, or a window's upper end, is therefore no sign that it's stable. In the other limit, if its carbon can also become graphite with no barrier, which may be too easy, the precursor alone first goes on depositing at 225 °C in rev-vdW-DF2. Only bare C atoms and chains become graphite, so any other fragments can jam the face, and delay that by over 100 K. Growth counts as self-limited at 375 °C in rev-vdW-DF2, though it's unlimited at a lower temperature. Only thresholds tell the two apart, so it may still rise in step with the dose.", "rev-vdW-DF2": 0.0, "r²SCAN+rVV10": 50.0, "optB88-vdW": 0.0, "RPBE": 0.0}, {"member": "Ni(Me-amd)2", "note": "Any metal from the precursor by itself grows at this compound face's rates, though it would soon cover the face, so such growth may be false. As the precursor lands, a ligand already lets go of much of its hold on the metal, so its binding includes that, and its first barriers aren't those of the whole molecule. Whether a search finds such a form is partly chance, and can make similar precursors' binding differ by over 2 eV. The precursor's carbon has no sink in the model's main runs, so any that stays shuts the face, and limits the growth by assumption. A lack of deposition by the precursor alone, or a window's upper end, is therefore no sign that it's stable. In the other limit, if its carbon can also become graphite with no barrier, which may be too easy, the precursor alone first goes on depositing at 75 °C in rev-vdW-DF2. Only bare C atoms and chains become graphite, so any other fragments can jam the face, and delay that by over 100 K.", "rev-vdW-DF2": 0.0, "r²SCAN+rVV10": 0.0, "optB88-vdW": 0.0, "RPBE": 0.0}, {"member": "Ni(PF3)4", "note": "In rev-vdW-DF2 at 400 °C a dose converts or removes nearly all of the main solid in the one layer within reach, so with a deeper reach it might go on.", "rev-vdW-DF2": 0.0, "r²SCAN+rVV10": 0.0, "optB88-vdW": 0.0, "RPBE": 0.0}, {"member": "Ni(acac)2", "note": "The precursor's carbon has no sink in the model's main runs, so any that stays shuts the face, and limits the growth by assumption. A lack of deposition by the precursor alone, or a window's upper end, is therefore no sign that it's stable. In the other limit, if its carbon can also become graphite with no barrier, which may be too easy, the precursor alone still stops up to 650 °C in rev-vdW-DF2. Other residues, or fragments that don't reach bare C, can still shut the face, so that is no sign of stability either. Near or below the simulated amounts of O*, DFT's layers rebuild the face or react, so their saturation is unsure, and a real face may go on reacting.", "rev-vdW-DF2": 0.0, "r²SCAN+rVV10": 0.0, "optB88-vdW": 0.0, "RPBE": 0.0}, {"member": "Ni(dmap)2", "note": "Any metal from the precursor by itself grows at this compound face's rates, though it would soon cover the face, so such growth may be false. The precursor's carbon has no sink in the model's main runs, so any that stays shuts the face, and limits the growth by assumption. A lack of deposition by the precursor alone, or a window's upper end, is therefore no sign that it's stable. In the other limit, if its carbon can also become graphite with no barrier, which may be too easy, the precursor alone first goes on depositing at 75 °C in rev-vdW-DF2. Only bare C atoms and chains become graphite, so any other fragments can jam the face, and delay that by over 100 K. Growth counts as self-limited at 250 to 450 °C in rev-vdW-DF2; 300 to 575 °C in optB88-vdW, though it's unlimited at a lower temperature. Only thresholds tell the two apart, so it may still rise in step with the dose. Near or below the simulated amounts of O*, DFT's layers rebuild the face or react, so their saturation is unsure, and a real face may go on reacting.", "rev-vdW-DF2": 0.0, "r²SCAN+rVV10": 0.0, "optB88-vdW": 0.0, "RPBE": 0.0}, {"member": "Ni(iPr-amd)2", "note": "As the precursor lands, a ligand already lets go of much of its hold on the metal, so its binding includes that, and its first barriers aren't those of the whole molecule. Whether a search finds such a form is partly chance, and can make similar precursors' binding differ by over 2 eV. The precursor's carbon has no sink in the model's main runs, so any that stays shuts the face, and limits the growth by assumption. A lack of deposition by the precursor alone, or a window's upper end, is therefore no sign that it's stable. In the other limit, if its carbon can also become graphite with no barrier, which may be too easy, the precursor alone first goes on depositing at 450 °C in rev-vdW-DF2. Only bare C atoms and chains become graphite, so any other fragments can jam the face, and delay that by over 100 K.", "rev-vdW-DF2": 0.0, "r²SCAN+rVV10": 0.0, "optB88-vdW": 0.0, "RPBE": 0.0}, {"member": "Ni(iPr-dad)2", "note": "The precursor's carbon has no sink in the model's main runs, so any that stays shuts the face, and limits the growth by assumption. A lack of deposition by the precursor alone, or a window's upper end, is therefore no sign that it's stable. In the other limit, if its carbon can also become graphite with no barrier, which may be too easy, the precursor alone first goes on depositing at 500 °C in rev-vdW-DF2. Only bare C atoms and chains become graphite, so any other fragments can jam the face, and delay that by over 100 K. ", "rev-vdW-DF2": 0.0, "r²SCAN+rVV10": 0.0, "optB88-vdW": 0.0, "RPBE": 0.0}, {"member": "Ni(tmeda)Cl2", "note": "The precursor's carbon has no sink in the model's main runs, so any that stays shuts the face, and limits the growth by assumption. A lack of deposition by the precursor alone, or a window's upper end, is therefore no sign that it's stable. In the other limit, if its carbon can also become graphite with no barrier, which may be too easy, the precursor alone first goes on depositing at 425 °C in rev-vdW-DF2. Only bare C atoms and chains become graphite, so any other fragments can jam the face, and delay that by over 100 K. Each functional takes free Ni(tmeda)Cl2 at its own lowest spin, with 0 unpaired electrons in rev-vdW-DF2, but 2 in r²SCAN+rVV10 and 2 in RPBE. On the face they all began from rev-vdW-DF2's spin, so one that favours another may bind it too weakly, by up to several tenths of an eV.", "rev-vdW-DF2": 0.0, "r²SCAN+rVV10": 0.0, "optB88-vdW": 0.0, "RPBE": 0.0}, {"member": "NiCl2", "note": "For this halide the functionals may err downhill. rev-vdW-DF2's enthalpy of NiCl2(g) → Ni(s) + Cl2(g) at 25 °C is 0.29 eV, 63% under CCSD(T)'s 0.78 (which uses the metal's measured sublimation), and optB88-vdW's is near it. So their growth, above all by the precursor alone, may be false or begin too cold. Any metal from the precursor by itself grows at this compound face's rates, though it would soon cover the face, so such growth may be false. In rev-vdW-DF2 NiCl2's dose is over 10,000 times its vapour pressure at 50 to 275 °C, so it would probably just condense there. The model doesn't let it, so any growth there may be false.", "rev-vdW-DF2": 0.0, "r²SCAN+rVV10": 0.0, "optB88-vdW": 0.0, "RPBE": 0.0}, {"member": "NiCp(NO)", "note": "The precursor's carbon has no sink in the model's main runs, so any that stays shuts the face, and limits the growth by assumption. A lack of deposition by the precursor alone, or a window's upper end, is therefore no sign that it's stable. In the other limit, if its carbon can also become graphite with no barrier, which may be too easy, the precursor alone still stops up to 650 °C in rev-vdW-DF2. Other residues, or fragments that don't reach bare C, can still shut the face, so that is no sign of stability either. In rev-vdW-DF2 at 375 °C a dose converts or removes nearly all of the main solid in the one layer within reach, so with a deeper reach it might go on. Near or below the simulated amounts of O*, DFT's layers rebuild the face or react, so their saturation is unsure, and a real face may go on reacting.", "rev-vdW-DF2": 0.0, "r²SCAN+rVV10": 0.0, "optB88-vdW": 0.0, "RPBE": 0.0}], "agreement": {"margin": 25.0, "all methods but RPBE": {"on_each_member's_sign": {"agree": 0, "disagree": 0, "too_close_to_tell": 13}, "on_each_pair's_order": {"agree": 0, "disagree": 0, "too_close_to_tell": 78}}, "all methods": {"on_each_member's_sign": {"agree": 0, "disagree": 0, "too_close_to_tell": 13}, "on_each_pair's_order": {"agree": 0, "disagree": 0, "too_close_to_tell": 78}}, "r²SCAN+rVV10 against rev-vdW-DF2": {"on_each_member's_sign": {"agree": 0, "disagree": 0, "too_close_to_tell": 13}, "on_each_pair's_order": {"agree": 0, "disagree": 0, "too_close_to_tell": 78}, "mean_difference": 7.69, "mean_absolute_difference_as_percent_of_the_mean_size": null, "mean_absolute_difference_in_changes_between_members_as_percent_of_their_mean_size": null}, "optB88-vdW against rev-vdW-DF2": {"on_each_member's_sign": {"agree": 0, "disagree": 0, "too_close_to_tell": 13}, "on_each_pair's_order": {"agree": 0, "disagree": 0, "too_close_to_tell": 78}, "mean_difference": 0.0, "mean_absolute_difference_as_percent_of_the_mean_size": null, "mean_absolute_difference_in_changes_between_members_as_percent_of_their_mean_size": null}, "RPBE against rev-vdW-DF2": {"on_each_member's_sign": {"agree": 0, "disagree": 0, "too_close_to_tell": 13}, "on_each_pair's_order": {"agree": 0, "disagree": 0, "too_close_to_tell": 78}, "mean_difference": 0.0, "mean_absolute_difference_as_percent_of_the_mean_size": null, "mean_absolute_difference_in_changes_between_members_as_percent_of_their_mean_size": null}}}]}